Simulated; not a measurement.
{"formula": "Rh4Ge3P", "space_group": "Pm", "property": "Bader charges", "method": {"name": "r²SCAN, with Bader's analysis of the density", "program": "our DFT code", "known_error": "In our tests on over 100 crystals, our DFT code's and VASP's mean charges of an element differed by 0.01 e in the median, and by about 0.3 e at most, in perchlorates, where our DFT code's match a calculation with all the electrons."}, "notes": ["Sites are numbered by element in the order of the structure's list, and are given only where an element's atoms differ by 0.05 e or more.", "A Bader charge is not an oxidation state: in a salt it's usually smaller, and in an alloy it also counts how the atoms share the space.", "Our own script averages the atoms' charges, and gives any maximum of the density on a bond between two like atoms of a non-metal or metalloid to those atoms.", "Electrons between the atoms, as in an electride, count as an atom's unless the density has a maximum there."], "structure": {"cell": {"a": 5.566, "b": 3.391, "c": 6.27, "beta": 90.27}, "sites": [["Rh", "1a", 0, 0, 0], ["Rh", "1a", 0.4846, 0, 0.0809], ["Rh", "1b", 0.0033, 0.5, 0.6104], ["Rh", "1b", 0.4928, 0.5, 0.5053], ["Ge", "1a", 0.1813, 0, 0.3708], ["Ge", "1a", 0.6912, 0, 0.7239], ["Ge", "1b", 0.8064, 0.5, 0.23], ["P", "1b", 0.3072, 0.5, 0.8703]], "relaxed_in": "r²SCAN", "starting_structure": "a guess, made by putting other elements into another crystal's structure, and relaxing or resizing it with learned potentials"}, "values": {"mean_charges_e": {"Rh": -0.31, "Ge": 0.43, "P": -0.04}, "charges_of_unlike_sites_e": {"Rh1": -0.3, "Rh2": -0.23, "Rh3": -0.35, "Rh4": -0.37, "Ge1": 0.42, "Ge2": 0.52, "Ge3": 0.36}, "mean_basin_volumes_Å3": {"Rh": 15.9, "Ge": 13.6, "P": 13.9}}, "ground_state": {"method": "r²SCAN", "program": "our DFT code", "energy_above_hull_meV_per_atom": 15, "magnetic_order": "none"}, "notes_on_the_results": {"notes": ["The remaining notes are on the crystal's structure and ground state.", "The crystal lies 15 meV per atom above another structure of this formula, one from our own calculations in space group Pmc2_1."]}, "run_times": {"this_property": ["Our DFT code, r²SCAN single point with Bader charges (8 atoms, 720 k-points): 24 s on 16 vCPUs (AMD EPYC)."]}}